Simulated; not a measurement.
{"formula": "Sr5Cu4", "space_group": "P6_3/mcm", "property": "Bader charges", "method": {"name": "r²SCAN, with Bader's analysis of the density", "program": "our DFT code", "known_error": "In our tests on over 100 crystals, our DFT code's and VASP's mean charges of an element differed by 0.01 e in the median, and by about 0.3 e at most, in perchlorates, where our DFT code's match a calculation with all the electrons."}, "notes": ["Sites are numbered by element in the order of the structure's list, and are given only where an element's atoms differ by 0.05 e or more.", "A Bader charge is not an oxidation state: in a salt it's usually smaller, and in an alloy it also counts how the atoms share the space.", "Our own script averages the atoms' charges, and gives any maximum of the density on a bond between two like atoms of a non-metal or metalloid to those atoms.", "Electrons between the atoms, as in an electride, count as an atom's unless the density has a maximum there."], "structure": {"cell": {"a": 9.271, "c": 7.473}, "sites": [["Sr", "4d", "1/3", "2/3", 0], ["Sr", "6g", 0.2576, 0, 0.25], ["Cu", "2b", 0, 0, 0], ["Cu", "6g", 0.602, 0, 0.25]], "relaxed_in": "r²SCAN", "starting_structure": "a guess, made by putting other elements into a known structure and scaling its cell"}, "values": {"mean_charges_e": {"Sr": 1.19, "Cu": -1.49}, "charges_of_unlike_sites_e": {"Sr1": 1.15, "Sr2": 1.22, "Cu1": -1.29, "Cu2": -1.56}, "mean_basin_volumes_Å3": {"Sr": 23.7, "Cu": 39.9}}, "ground_state": {"method": "r²SCAN", "program": "our DFT code", "energy_above_hull_meV_per_atom": 207, "magnetic_order": "none"}, "run_times": {"this_property": ["Our DFT code, r²SCAN single point with Bader charges (18 atoms, 189 k-points): 14 s on 16 vCPUs (AMD EPYC)."]}}